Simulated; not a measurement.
{"series": "O in elemental metals, at vacancies", "what_changes": "the host", "about": "These values are gathered from the members' own records, and the series may have further members that aren't given here. A pair of members is compared in the methods that have both. The methods disagree on it if two put it in opposite orders, each by more than any stated margin, and it's otherwise too close to tell if one is within that margin. Signs are counted likewise. A percentage is null where the mean size is within the margin. Agreement between methods doesn't show that they're right.", "quantities": [{"quantity": "the static solution energy from the guest's element, with the removed atom going to its own pure element, in eV", "methods_and_checks": [{"for": ["Al", "Ti", "V", "Cu", "Zr", "Nb", "Mo", "Ru", "Rh", "Pd", "Ag", "Hf", "Ta", "β-Ta", "W", "β-W", "Re", "Os", "Ir", "Pt", "Au"], "about": "The guest's element is taken as O₂ gas. Calculated in VASP, in an ideal crystal, at r²SCAN's structures, which began from learned potentials' searches. The other methods are single points. A check against measurements of B, C, N or O in metals missed our marks for the heats of solution."}, {"for": ["Co", "fcc Co", "Ni"], "about": "The guest's element is taken as O₂ gas. Calculated in VASP, in an ideal crystal, at RPBE's structures, which began from learned potentials' searches. The other methods are single points. A check against measurements of B, C, N or O in metals missed our marks for the heats of solution."}], "members": [{"member": "Al", "note": "Its own record lists a doubt.", "r²SCAN": -2.9, "r²SCAN+rVV10": -2.94, "PBEsol": -2.8, "RPBE": -2.48}, {"member": "Ti", "note": "The guest is hardly bound, or repelled, at the places tried near that vacancy, and one further off may bind it more.", "r²SCAN": -3.7, "r²SCAN+rVV10": -3.73, "PBEsol": -3.58, "RPBE": -3.07}, {"member": "V", "note": "Its own record lists a doubt.", "r²SCAN": -2.57, "r²SCAN+rVV10": -2.61, "PBEsol": -2.47, "RPBE": -1.93}, {"member": "Co", "RPBE": 1.0, "r²SCAN": 0.36, "PBEsol": 0.84}, {"member": "fcc Co", "RPBE": 0.87, "r²SCAN": 0.36, "PBEsol": 0.55}, {"member": "Ni", "RPBE": 1.02, "r²SCAN": 0.68, "PBEsol": 0.77}, {"member": "Cu", "r²SCAN": 0.33, "r²SCAN+rVV10": 0.31, "PBEsol": 0.5, "RPBE": 0.62}, {"member": "Zr", "note": "The guest is hardly bound, or repelled, at the places tried near that vacancy, and one further off may bind it more.", "r²SCAN": -3.73, "r²SCAN+rVV10": -3.75, "PBEsol": -3.56, "RPBE": -3.08}, {"member": "Nb", "r²SCAN": -2.24, "r²SCAN+rVV10": -2.26, "PBEsol": -1.96, "RPBE": -1.54}, {"member": "Mo", "r²SCAN": 0.14, "r²SCAN+rVV10": 0.12, "PBEsol": 0.0, "RPBE": 0.48}, {"member": "Ru", "r²SCAN": 1.41, "r²SCAN+rVV10": 1.42, "PBEsol": 1.54, "RPBE": 1.7}, {"member": "Rh", "r²SCAN": 1.32, "r²SCAN+rVV10": 1.37, "PBEsol": 1.63, "RPBE": 1.63}, {"member": "Pd", "note": "Its own record lists a doubt.", "r²SCAN": 0.96, "r²SCAN+rVV10": 0.99, "PBEsol": 1.2, "RPBE": 1.21}, {"member": "Ag", "r²SCAN": 0.47, "r²SCAN+rVV10": 0.43, "PBEsol": 0.56, "RPBE": 0.79}, {"member": "Hf", "note": "The guest is hardly bound, or repelled, at the places tried near that vacancy, and one further off may bind it more.", "r²SCAN": -3.53, "r²SCAN+rVV10": -3.55, "PBEsol": -3.38, "RPBE": -2.87}, {"member": "Ta", "r²SCAN": -1.97, "r²SCAN+rVV10": -2.0, "PBEsol": -1.63, "RPBE": -1.32}, {"member": "β-Ta", "note": "Ta has 5 kinds of site, and its lowest vacancy found is on the Wyckoff site 8i with or without the guest.", "r²SCAN": -1.26, "r²SCAN+rVV10": -1.28, "PBEsol": -1.23, "RPBE": -0.76}, {"member": "W", "r²SCAN": 1.13, "r²SCAN+rVV10": 1.11, "PBEsol": 0.91, "RPBE": 1.38}, {"member": "β-W", "note": "W has 2 kinds of site, and its lowest vacancy found is on the Wyckoff site 6c with or without the guest.", "r²SCAN": 1.69, "r²SCAN+rVV10": 1.68, "PBEsol": 1.58, "RPBE": 1.95}, {"member": "Re", "r²SCAN": 1.11, "r²SCAN+rVV10": 1.14, "PBEsol": 1.29, "RPBE": 1.5}, {"member": "Os", "r²SCAN": 2.33, "r²SCAN+rVV10": 2.35, "PBEsol": 2.4, "RPBE": 2.57}, {"member": "Ir", "r²SCAN": 1.86, "r²SCAN+rVV10": 1.89, "PBEsol": 1.97, "RPBE": 2.08}, {"member": "Pt", "note": "Its own record lists a doubt.", "r²SCAN": 1.06, "r²SCAN+rVV10": 1.11, "PBEsol": 1.32, "RPBE": 1.35}, {"member": "Au", "r²SCAN": 1.23, "r²SCAN+rVV10": 1.26, "PBEsol": 1.36, "RPBE": 1.42}], "agreement": {"margin": 0.03, "all methods": {"on_each_member's_sign": {"agree": 23, "disagree": 0, "too_close_to_tell": 1}, "on_each_pair's_order": {"agree": 262, "disagree": 8, "too_close_to_tell": 6}}, "PBEsol against r²SCAN": {"on_each_member's_sign": {"agree": 23, "disagree": 0, "too_close_to_tell": 1}, "on_each_pair's_order": {"agree": 263, "disagree": 6, "too_close_to_tell": 7}, "mean_difference": 0.136, "mean_absolute_difference_as_percent_of_the_mean_size": 11.0, "mean_absolute_difference_in_changes_between_members_as_percent_of_their_mean_size": 7.7}, "RPBE against r²SCAN": {"on_each_member's_sign": {"agree": 24, "disagree": 0}, "on_each_pair's_order": {"agree": 266, "disagree": 3, "too_close_to_tell": 7}, "mean_difference": 0.416, "mean_absolute_difference_as_percent_of_the_mean_size": 26.0, "mean_absolute_difference_in_changes_between_members_as_percent_of_their_mean_size": 9.1}, "r²SCAN+rVV10 against r²SCAN": {"on_each_member's_sign": {"agree": 21, "disagree": 0}, "on_each_pair's_order": {"agree": 206, "disagree": 0, "too_close_to_tell": 4}, "mean_difference": -0.00381, "mean_absolute_difference_as_percent_of_the_mean_size": 1.6, "mean_absolute_difference_in_changes_between_members_as_percent_of_their_mean_size": 1.5}}}, {"quantity": "the static binding energy of an interstitial guest to the vacancy, positive where they attract, in eV", "methods_and_checks": [{"for": ["Al", "Ti", "V", "Cu", "Zr", "Nb", "Mo", "Ru", "Rh", "Pd", "Ag", "Hf", "Ta", "β-Ta", "W", "β-W", "Re", "Os", "Ir", "Pt", "Au"], "about": "Calculated in VASP, in an ideal crystal, at r²SCAN's structures, which began from learned potentials' searches. The other methods are single points. A check against measurements of B, C, N or O in metals missed our marks for the heats of solution."}, {"for": ["Co", "fcc Co", "Ni"], "about": "Calculated in VASP, in an ideal crystal, at RPBE's structures, which began from learned potentials' searches. The other methods are single points. A check against measurements of B, C, N or O in metals missed our marks for the heats of solution."}], "members": [{"member": "Al", "note": "Its own record lists a doubt.", "r²SCAN": 0.13, "r²SCAN+rVV10": 0.13, "PBEsol": 0.06, "RPBE": 0.12}, {"member": "Ti", "note": "The guest is hardly bound, or repelled, at the places tried near that vacancy, and one further off may bind it more.", "r²SCAN": -0.03, "r²SCAN+rVV10": -0.04, "PBEsol": -0.06, "RPBE": 0.03}, {"member": "V", "note": "Its own record lists a doubt.", "r²SCAN": 0.37, "r²SCAN+rVV10": 0.38, "PBEsol": 0.47, "RPBE": 0.47}, {"member": "Co", "RPBE": 1.07, "r²SCAN": 1.1, "PBEsol": 1.19}, {"member": "fcc Co", "RPBE": 0.99, "r²SCAN": 1.07, "PBEsol": 1.05}, {"member": "Ni", "RPBE": 1.2, "r²SCAN": 1.49, "PBEsol": 1.29}, {"member": "Cu", "r²SCAN": 0.9, "r²SCAN+rVV10": 0.99, "PBEsol": 0.99, "RPBE": 0.78}, {"member": "Zr", "note": "The guest is hardly bound, or repelled, at the places tried near that vacancy, and one further off may bind it more.", "r²SCAN": -0.01, "r²SCAN+rVV10": -0.03, "PBEsol": -0.03, "RPBE": 0.06}, {"member": "Nb", "r²SCAN": 0.75, "r²SCAN+rVV10": 0.77, "PBEsol": 0.85, "RPBE": 0.81}, {"member": "Mo", "r²SCAN": 2.73, "r²SCAN+rVV10": 2.8, "PBEsol": 2.71, "RPBE": 2.59}, {"member": "Ru", "r²SCAN": 2.55, "r²SCAN+rVV10": 2.66, "PBEsol": 2.75, "RPBE": 2.5}, {"member": "Rh", "r²SCAN": 1.54, "r²SCAN+rVV10": 1.67, "PBEsol": 1.82, "RPBE": 1.51}, {"member": "Pd", "note": "Its own record lists a doubt.", "r²SCAN": 0.76, "r²SCAN+rVV10": 0.85, "PBEsol": 1.06, "RPBE": 0.76}, {"member": "Ag", "r²SCAN": 0.41, "r²SCAN+rVV10": 0.51, "PBEsol": 0.66, "RPBE": 0.3}, {"member": "Hf", "note": "The guest is hardly bound, or repelled, at the places tried near that vacancy, and one further off may bind it more.", "r²SCAN": 0.08, "r²SCAN+rVV10": 0.06, "PBEsol": 0.05, "RPBE": 0.14}, {"member": "Ta", "r²SCAN": 0.88, "r²SCAN+rVV10": 0.89, "PBEsol": 1.03, "RPBE": 0.92}, {"member": "β-Ta", "note": "Ta has 5 kinds of site, and its lowest vacancy found is on the Wyckoff site 8i with or without the guest.", "r²SCAN": 0.61, "r²SCAN+rVV10": 0.62, "PBEsol": 0.6, "RPBE": 0.65}, {"member": "W", "r²SCAN": 3.31, "r²SCAN+rVV10": 3.41, "PBEsol": 3.17, "RPBE": 3.06}, {"member": "β-W", "note": "W has 2 kinds of site, and its lowest vacancy found is on the Wyckoff site 6c with or without the guest.", "r²SCAN": 1.74, "r²SCAN+rVV10": 1.77, "PBEsol": 1.67, "RPBE": 1.68}, {"member": "Re", "r²SCAN": 2.11, "r²SCAN+rVV10": 2.2, "PBEsol": 2.28, "RPBE": 2.17}, {"member": "Os", "r²SCAN": 3.53, "r²SCAN+rVV10": 3.64, "PBEsol": 3.68, "RPBE": 3.45}, {"member": "Ir", "r²SCAN": 2.0, "r²SCAN+rVV10": 2.11, "PBEsol": 2.24, "RPBE": 1.96}, {"member": "Pt", "note": "Its own record lists a doubt.", "r²SCAN": 0.99, "r²SCAN+rVV10": 1.07, "PBEsol": 1.17, "RPBE": 0.97}, {"member": "Au", "r²SCAN": 0.38, "r²SCAN+rVV10": 0.49, "PBEsol": 0.62, "RPBE": 0.34}], "agreement": {"margin": 0.03, "all methods": {"on_each_member's_sign": {"agree": 22, "disagree": 0, "too_close_to_tell": 2}, "on_each_pair's_order": {"agree": 257, "disagree": 10, "too_close_to_tell": 9}}, "PBEsol against r²SCAN": {"on_each_member's_sign": {"agree": 22, "disagree": 0, "too_close_to_tell": 2}, "on_each_pair's_order": {"agree": 259, "disagree": 5, "too_close_to_tell": 12}, "mean_difference": 0.0804, "mean_absolute_difference_as_percent_of_the_mean_size": 10.7, "mean_absolute_difference_in_changes_between_members_as_percent_of_their_mean_size": 13.9}, "RPBE against r²SCAN": {"on_each_member's_sign": {"agree": 22, "disagree": 0, "too_close_to_tell": 2}, "on_each_pair's_order": {"agree": 265, "disagree": 1, "too_close_to_tell": 10}, "mean_difference": -0.0358, "mean_absolute_difference_as_percent_of_the_mean_size": 6.2, "mean_absolute_difference_in_changes_between_members_as_percent_of_their_mean_size": 9.3}, "r²SCAN+rVV10 against r²SCAN": {"on_each_member's_sign": {"agree": 19, "disagree": 0, "too_close_to_tell": 2}, "on_each_pair's_order": {"agree": 205, "disagree": 0, "too_close_to_tell": 5}, "mean_difference": 0.0581, "mean_absolute_difference_as_percent_of_the_mean_size": 5.1, "mean_absolute_difference_in_changes_between_members_as_percent_of_their_mean_size": 4.7}}}]}